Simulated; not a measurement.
{"formula": "ScPt3Ga2", "space_group": "P6_3/mmc", "property": "Bader charges", "method": {"name": "r²SCAN, with Bader's analysis of the density", "program": "our DFT code", "known_error": "In our tests on over 100 crystals, our DFT code's and VASP's mean charges of an element differed by 0.01 e in the median, and by about 0.3 e at most, in perchlorates, where our DFT code's match a calculation with all the electrons."}, "notes": ["Sites are numbered by element in the order of the structure's list, and are given only where an element's atoms differ by 0.05 e or more.", "A Bader charge is not an oxidation state: in a salt it's usually smaller, and in an alloy it also counts how the atoms share the space.", "Our own script averages the atoms' charges, and gives any maximum of the density on a bond between two like atoms of a non-metal or metalloid to those atoms.", "Electrons between the atoms, as in an electride, count as an atom's unless the density has a maximum there.", "The values leave out spin–orbit coupling."], "structure": {"cell": {"a": 4.312, "c": 11.936}, "sites": [["Sc", "2b", 0, 0, 0.25], ["Pt", "2a", 0, 0, 0], ["Pt", "4f", "1/3", "2/3", 0.13], ["Ga", "4f", "1/3", "2/3", 0.5897]], "relaxed_in": "r²SCAN", "starting_structure": "a guess, made by putting other elements into another crystal's structure, and relaxing or resizing it with learned potentials"}, "values": {"mean_charges_e": {"Sc": 1.74, "Pt": -1.05, "Ga": 0.7}, "charges_of_unlike_sites_e": {"Pt1": -0.75, "Pt2": -1.2}, "mean_basin_volumes_Å3": {"Sc": 10.3, "Pt": 20.5, "Ga": 12.1}}, "ground_state": {"method": "r²SCAN", "program": "our DFT code", "energy_above_hull_meV_per_atom": 0, "magnetic_order": "none"}, "run_times": {"this_property": ["Our DFT code, r²SCAN single point with Bader charges (12 atoms, 720 k-points): 35 s on 4 vCPUs (AMD EPYC)."]}}